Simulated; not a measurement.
{"formula": "La7ReBr12", "space_group": "R-3", "property": "Bader charges", "method": {"name": "r²SCAN+rVV10, with Bader's analysis of the density", "program": "our DFT code", "known_error": "In our tests on over 100 crystals, our DFT code's and VASP's mean charges of an element differed by 0.01 e in the median, and by about 0.3 e at most, in perchlorates, where our DFT code's match a calculation with all the electrons."}, "notes": ["Sites are numbered by element in the order of the structure's list, and are given only where an element's atoms differ by 0.05 e or more.", "A Bader charge is not an oxidation state: in a salt it's usually smaller, and in an alloy it also counts how the atoms share the space.", "Our own script averages the atoms' charges, and gives any maximum of the density on a bond between two like atoms of a non-metal or metalloid to those atoms.", "Electrons between the atoms, as in an electride, count as an atom's unless the density has a maximum there.", "The values leave out spin–orbit coupling.", "The remaining notes are on the crystal's structure and ground state.", "Without a U, r²SCAN+rVV10 can turn an insulating oxide or halide with moments into a metal.", "r²SCAN+rVV10 can give a metal moments that are too large, or that the real one lacks, and can choose the wrong order."], "caution": "The crystal's structure or ground state is in some doubt; see the notes after the results.", "values": {"mean_charges_e": {"La": 1.6, "Re": -2.35, "Br": -0.74}, "charges_of_unlike_sites_e": {"La1": 1.82, "La2": 1.73, "La3": 1.57, "La4": 1.57, "La5": 1.54, "La6": 1.6, "Re1": -2.41, "Re2": -2.31, "Re3": -2.35}, "mean_basin_volumes_Å3": {"La": 24.0, "Re": 36.6, "Br": 41.5}}, "structure": {"cell": {"a": 15.384, "c": 42.064}, "sites": [["La", "6c", 0, 0, 0.1199], ["La", "6c", 0, 0, 0.3693], ["La", "18f", 0.0424, 0.166, 0.2114], ["La", "18f", 0.0431, 0.1663, 0.7108], ["La", "18f", 0.0439, 0.1669, 0.9617], ["La", "18f", 0.0444, 0.1678, 0.4614], ["Re", "3a", 0, 0, 0], ["Re", "3b", 0, 0, 0.5], ["Re", "6c", 0, 0, 0.2494], ["Br", "18f", 0.0206, 0.5838, 0.6666], ["Br", "18f", 0.0229, 0.585, 0.4161], ["Br", "18f", 0.0235, 0.5863, 0.9157], ["Br", "18f", 0.0239, 0.589, 0.1657], ["Br", "18f", 0.0455, 0.175, 0.837], ["Br", "18f", 0.0468, 0.1745, 0.5867], ["Br", "18f", 0.05, 0.1874, 0.085], ["Br", "18f", 0.0501, 0.1895, 0.3351]], "relaxed_in": "r²SCAN+rVV10", "starting_structure": "a guess, made by putting other elements into another crystal's structure, and relaxing or resizing it with learned potentials"}, "ground_state": {"method": "r²SCAN+rVV10", "program": "our DFT code", "energy_above_hull_meV_per_atom": 29, "magnetic_order": "ferrimagnetic", "kind_of_order_is_decided_in_this_method": false}, "notes_on_the_results": {"notes": ["The basins leave out 2% of the cell, where the density is under 0.001 electrons per bohr³.", "The remaining notes are on the crystal's structure and ground state.", "The crystal's relaxation began in space group R-3 with 20 atoms in the primitive cell, and didn't keep that symmetry.", "The magnetic order is undecided, since the lowest states are too close to rank with confidence.", "The La ions lie on a symmetry axis and, by a rough count from the net moment, may have their d level partly filled, and no run started from a Jahn–Teller distortion that alternates from ion to ion. So r²SCAN+rVV10 could have missed a gap that needs such a distortion, or an order of the orbitals or charges."]}, "run_times": {"this_property": ["Our DFT code, r²SCAN+rVV10 single point with Bader charges (80 atoms, 16 k-points, spin-polarised): 10 min on 16 vCPUs (Intel Xeon)."]}}